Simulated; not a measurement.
{"formula": "Cs2B12Cl12", "space_group": "Fm-3", "property": "orbital make-up of the electronic states", "method": {"name": "r²SCAN+rVV10, with Löwdin's projections of the states", "program": "our DFT code", "known_error": "In our tests on 61 crystals, our DFT code and VASP agreed within 0.05 eV on a centre and 1 point on a share nine times in ten, but another choice of orbitals often changes a share by 10 to 60% of itself, and typically moves a centre by 0.1 eV, or by 0.3 for an early metal's d and 0.7 for a metal's p."}, "notes": ["Our DFT code projects the states on free atoms' orbitals, made orthogonal by Löwdin's method, and our own script averages over energy, so counts and shares are approximate.", "A shell's centre is the mean energy of the middle 80% of its filled states, over all its element's atoms, and its marks are the means around their 10% and 90% points. Its count includes its share of the bonds, so a formally empty shell has one too.", "Energies are from the valence-band top, and states are counted down to −17 eV. A shell may have gaps between its marks, so its centre is a mean and needn't be a level. Weight in a distant band can pull a mark far out, and the centre too.", "The shares of the highest filled and the lowest empty state are means over any states that are degenerate with them. Those within 0.3 eV can differ, since a flatter band nearby can outweigh that state.", "The empty d shell of Cs isn't projected on, so the other atoms' shares take in part of that weight.", "These states are calculated without spin–orbit coupling, which would split Cs 5p.", "The remaining notes are on the crystal's structure and ground state.", "The gap in r²SCAN+rVV10 is typically 20 to 30% too narrow, by our tests."], "caution": "Some of these results are doubtful; see the notes after them.", "structure": {"cell": {"a": 13.581}, "sites": [["Cs", "8c", 0.25, 0.25, 0.25], ["B", "48h", 0, 0.0653, 0.1062], ["Cl", "48h", 0, 0.1326, 0.2196]], "relaxed_in": "r²SCAN+rVV10", "starting_structure": "a guess, made by putting other elements into another crystal's structure, and relaxing or resizing it with learned potentials"}, "values": {"filled_shells": {"Cs 5p": {"electrons_per_atom": 6.0, "centre_eV": -6.56, "lower_mark_eV": -6.7, "upper_mark_eV": -6.4}, "B 2p": {"electrons_per_atom": 2.3, "centre_eV": null, "lower_mark_eV": null, "upper_mark_eV": -0.6}, "Cl 3p": {"electrons_per_atom": 5.3, "centre_eV": -2.3, "lower_mark_eV": -5.0, "upper_mark_eV": -0.8}}, "shares_within_0.3_eV_of_the_valence_band_top_percent": {"Cl 3p": 57, "B 2p": 40, "the rest": 3}, "shares_within_0.3_eV_of_the_conduction_band_bottom_percent": {"Cl 3p": 32, "B 2p": 20, "the rest": 48}, "shares_of_the_highest_filled_state_percent": {"Cl 3p": 58, "B 2p": 39, "the rest": 3}, "shares_of_the_lowest_empty_state_percent": {"Cl 3p": 28, "B 2p": 19, "the rest": 53}}, "ground_state": {"method": "r²SCAN+rVV10", "program": "our DFT code", "energy_above_hull_meV_per_atom": 0, "magnetic_order": "none"}, "notes_on_the_results": {"notes": ["Part of B 2p lies far down, among the s bands, which pull its lower mark down to −14.1 eV, and can pull its centre too, which comes out at −5.68 eV, so neither is given as a value.", "The highest energy at which Cs 5p holds most of the states is −6.43 eV, and the next band begins 0.60 eV above that.", "The rest of the states lies in shells that aren't named, such as most elements' outer s, or in no orbital, as between the atoms. At the conduction-band bottom it is so large that the named shells are a poor description. Most metals' empty p shells aren't projected on, so their neighbours' counts and shares take in part of that weight."]}, "run_times": {"this_property": ["Our DFT code, r²SCAN+rVV10 single point with density of states (26 atoms, 4×4×4 k-mesh, 7×7×7 k-mesh for the density of states): 26 s on 16 vCPUs (Intel Xeon)."]}}